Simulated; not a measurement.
{"formula": "Bi11Sb", "space_group": "Cm", "property": "relaxed structure and formation energy", "method": {"name": "r²SCAN+rVV10", "program": "dft", "known_error": "On layered crystals in our tests, it missed measured formation enthalpies by 0.08 eV per atom and volumes by 1.9% on average. Its competing phases and elements may have used any of our builds. Put on one zero, their energies agreed within 0.13 meV per atom in nine of ten, but about one magnetic run in fifty ended in another state."}, "notes": ["A learned potential took the relaxation's first steps, and DFT finished it. No distortion of lower symmetry was looked for, except any that an order of spins or orbitals brings, so the crystal may be unstable against one.", "The hull is built from a list of measured and predicted phases of these elements, in the same method. Most of those were relaxed by a learned potential and then loosely by DFT, which in a few left the potential's cell as it was.", "Without spin–orbit coupling, which lowers free atoms of Tl, Pb, Bi and Po, the cohesive energy is too high.", "A label such as Bi1 counts that element's sites, in the structure's order.", "The formation energy is relative to rhombohedral Bi and rhombohedral Sb.", "Our list of phases has no other structure of this formula, so none was compared."], "values": {"formation_energy_eV_per_atom": 0.001, "energy_above_hull_meV_per_atom": null, "cohesive_energy_eV_per_atom": 2.57, "band_gap_eV": 0.0, "states_at_fermi_level_per_eV_per_atom": null, "unenhanced_sommerfeld_coefficient_mJ_per_K2_per_mol_of_atoms": null, "density_g_per_cm3": 9.54, "volume_Å3_per_atom": 35.12, "magnetic_order": "none", "formation_energy_with_spin_orbit_eV_per_atom": 0.006, "band_gap_with_spin_orbit_eV": 0.0, "states_at_fermi_level_with_spin_orbit_per_eV_per_atom": null, "dimensions_of_bonding": 2, "is_polar": true, "nearest_neighbours_Å": {"Bi–Sb": 2.99, "Bi–Bi": 3.06}, "neighbours": {"Bi1 and Bi5": "1 Sb at 2.99 to 3.00 Å and 5 Bi (2 at 3.07 to 3.08 and 3 at 3.53 to 3.59 Å)", "Bi2, Bi6 and Bi7": "6 Bi (3 at 3.06 to 3.08 and 3 at 3.51 to 3.59 Å) [octahedron, uneven bonds, angles 77 to 95°]", "Bi3 and Bi4": "5 Bi (3 at 3.06 to 3.07 and 2 at 3.51 to 3.52 Å) and 1 Sb at 3.51 to 3.53 Å", "Sb": "6 Bi (3 at 2.99 to 3.00 and 3 at 3.51 to 3.53 Å) [octahedron, uneven bonds, angles 79 to 95°]"}, "lowest_mixture_of_other_formulas": null, "energy_above_that_mixture_meV_per_atom": null}, "structure": {"cell": {"a": 7.796, "b": 13.516, "c": 8.413, "beta": 108.07}, "sites": [["Bi", "2a", 0, 0, 0], ["Bi", "2a", 0.241, 0, 0.6989], ["Bi", "2a", 0.5072, 0, 0.4966], ["Bi", "4b", 0.0036, 0.1657, 0.4954], ["Bi", "4b", 0.0097, 0.3365, 1.0012], ["Bi", "4b", 0.2393, 0.3322, 0.6989], ["Bi", "4b", 0.2403, 0.1665, 0.2012], ["Sb", "2a", 0.7399, 0, 0.197]], "relaxed_in": "r²SCAN+rVV10", "before_relaxation": {"source": "a guess, made by putting other elements into another crystal's structure, and relaxing or resizing it with learned potentials", "space_group": "Cm", "cell": {"a": 7.799, "b": 13.541, "c": 8.673, "beta": 107.62}, "sites": [["Bi", "2a", 0, 0, 0], ["Bi", "2a", 0.2388, 0, 0.6844], ["Bi", "2a", 0.5065, 0, 0.4896], ["Bi", "4b", 0.0033, 0.1658, 0.4891], ["Bi", "4b", 0.012, 0.3374, 0.9998], ["Bi", "4b", 0.236, 0.3326, 0.6851], ["Bi", "4b", 0.2392, 0.1665, 0.1927], ["Sb", "2a", 0.7392, 0, 0.1892]]}}, "notes_on_the_results": {"notes": ["The values with spin–orbit coupling rest on a further run, with no atom moved. All the others leave it out. Its states at the Fermi level have no value with spin–orbit coupling, since the further runs, on their own k-points, don't agree well enough with the ground state.", "The strongest bonds, judged by their lengths, form layers, and the shortest contact between those is Bi–Bi at 3.53 Å.", "The relaxed crystal is itself among the listed phases, one built by analogy with a form of Y₆Bi₅Sb.", "No moments survive from a start with parallel spins.", "It has no gap, as the valence and conduction bands overlap, by at least 0.30 eV.", "With spin–orbit coupling it has no gap, as the valence and conduction bands overlap by at least 0.02 eV. Without it there is none, as they overlap by at least 0.30 eV. The two overlaps come from different k-points, so a change in them needn't all be the coupling's.", "No value is given for the states at the Fermi level or the Sommerfeld coefficient, since the k-mesh may be too coarse for them."]}, "run_times": {"relaxation_and_ground_state": ["The learned potential PET-MAD, first guess at the structure, which DFT may not use (12 atoms): 11 s on 4 vCPUs (AMD EPYC).", "r²SCAN+rVV10 single point, 3 runs (12 atoms): from 12 s (30 k-points, light settings) to 25 s (3×3×3 k-mesh, spin-polarised) on 4 vCPUs (AMD EPYC), summing to 60 s.", "r²SCAN+rVV10 relaxation, 2 runs (12 atoms): 21 s (45 k-points, 8 steps) and 26 s (100 k-points, 6 steps) on 16 vCPUs (AMD EPYC).", "r²SCAN+rVV10 single point with band energies, 3 runs (12 atoms, 4×4×4 k-mesh): from 26 s (bands at 78 k-points) to 35 s (bands at 68 k-points) on 16 vCPUs (AMD EPYC), summing to 91 s.", "r²SCAN+rVV10 single point with density of states (12 atoms, 45 k-points, 360-point k-mesh for the density of states): 50 s on 16 vCPUs (AMD EPYC).", "r²SCAN+rVV10+SOC single point with density of states (12 atoms, 45 k-points, 360-point k-mesh for the density of states): 5.7 min on 16 vCPUs (AMD EPYC).", "r²SCAN+rVV10+SOC single point with band energies (12 atoms, 45 k-points, bands at 11 k-points): 31 s on 16 vCPUs (AMD EPYC).", "Together these used 2.6 vCPU-hours."]}}